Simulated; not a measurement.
{"title": "Diffusion of N through Cu, as an interstitial", "series": ["Light impurities in Cu, between the sites", "N in elemental metals, between the sites"], "method": "Plane-wave PAW DFT in VASP 6.6.1, in a neutral periodic cell of the ideal crystal, of fixed size, with no spin–orbit coupling. The supercells have no spin, though PBEsol tested the guest's main structures for a moment. The learned potentials PET-MAD-S 1.6 and PET-OMat-S 1.0 proposed structures and shaped the optimiser's steps, and give none of the values. r²SCAN relaxed them with quicker settings: a coarse 2×2×2 k-mesh, a smearing of 0.2 eV, a cutoff of 400 eV, and softer PAW datasets, some with fewer semicore shells. Those also gave the guest's force constants, by central differences with the host held still. Its final energies are single points at 500 eV, with the recommended or harder datasets, on a 6×6×6 mesh in the coarse mesh's density (Harris's energy), extrapolated from a smearing of 0.1 eV to none. For those each structure was given any symmetry that it had within 0.1 Å, and stretched to those datasets' lattice, which was relaxed at 800 eV. r²SCAN+rVV10, PBEsol and RPBE gave single points at those structures on the coarse mesh, stretched to each one's own lattice (for r²SCAN+rVV10 only to first order, by the pressure), and take r²SCAN's correction for the mesh and its force constants. Each relaxed its own gases and elements.", "search": "Between them the potentials found 5 forms and tried 26 paths. r²SCAN's runs on those that could matter numbered 4 for single points, 1 for relaxations and 2 for searches for saddles. Each new saddle that converged was followed down to its ends. Twenty random cases were searched again, harder and from another seed but with the same potentials. They gave no path that was over 0.02 eV (1%) lower. The guest may push out a host atom that stays near, but the crystal has no other defect. In a real film, grain boundaries are often much faster than the lattice.", "definitions": "A migration barrier is the highest saddle of the lowest path found on which the guest can travel without end in those directions, over its lowest form. Directions are on the conventional cell's three axes. The diffusivity is a lone interstitial's, from harmonic transition-state theory for each hop found, summed over the crystal's network of them. It counts only the guest's own vibrations, and leaves out the host's, tunnelling, recrossing, expansion, melting and changes of phase. The theory fails where a barrier is under a few kT, and an error of 0.1 eV is 0.75 decades at 400 °C. The activation energy and D₀ are those of the tangent to ln D against 1/kT. The permeability is the interstitials' steady flux times a film's thickness, with 1 bar of each named gas on one side and no guest on the other. It assumes a dilute solution, surfaces in equilibrium with the gases, and that no compound of the guest forms, so under a reactive gas it's only a coefficient, to be scaled down to the guest's real activity. A relaxation volume is the defect's swelling of the crystal at a fixed shape: the rise in the cell's pressure times its volume, over the bulk modulus for an even scaling of the perfect crystal. A free crystal's can differ much where the crystal is anisotropic or its atoms shift under pressure, and a small one even in sign. The strain energy is roughly what the even swelling would release, and hasn't been taken off.", "known_errors": "The main method was set against measurements of B, C, N or O in metals, few of which are the metals of chips: 17 activation energies were off by 11% on average (0.16 eV, at worst 0.59, and 8 too high), and their changes between hosts by 43%, with the right sign in 26 of the 27 large ones; 14 diffusivities were off by 1.3 decades on average (at worst 2.8, and 2 too high). That missed our marks for the diffusivities. Any other quantity here is unchecked. In tests, a still finer mesh moved barriers by up to 0.04 eV (3%) in eight cases, harder datasets at 600 eV by up to 0.01 eV (1%) in six, and a self-consistent density by as much in five. The fine mesh's own correction can be 0.2 eV (about 10%), so the path that the coarse one chose may not be quite the lowest. The cell's size wasn't tested. Relaxation volumes come from the coarse mesh, and were up to 12% off for five interstitials, and probably about 20% for copper's vacancy, though one doubtful test gave 50%. A hop that seemed to lie well under the highest had only one single point, which can miss its top.", "host": {"name": "Cu", "structure": "face-centred cubic", "space_group": "Fm-3m (225)", "r²SCAN lattice constants, Å": [3.574, 3.574, 3.574], "r²SCAN bulk modulus, under a uniform stretch with no relaxation, GPa": 162, "supercell": "108 sites, about 11 Å or more from their images"}, "traps": "In r²SCAN, a vacancy binds this guest by 0.36 eV. Such traps lower the effective diffusivity, but not the steady permeation by interstitials.", "values": {"migration barrier in all three dimensions, eV": {"static": {"r²SCAN": 1.07, "r²SCAN+rVV10": 1.13, "PBEsol": 1.1, "RPBE": 0.87}, "with zero-point energies": {"r²SCAN": 1.05, "r²SCAN+rVV10": 1.1, "PBEsol": 1.07, "RPBE": 0.84}}, "agreement": "r²SCAN, r²SCAN+rVV10, PBEsol and RPBE put the lowest static barrier from 0.87 to 1.13 eV, a spread of 24% of r²SCAN's value.", "diffusivity": {"log₁₀ D, with D in m²/s": {"100 °C": {"r²SCAN": -20.4, "r²SCAN+rVV10": -20.9, "PBEsol": -20.9, "RPBE": -18.1}, "400 °C": {"r²SCAN": -13.8, "r²SCAN+rVV10": -14.1, "PBEsol": -14.0, "RPBE": -12.5}, "800 °C": {"r²SCAN": -10.7, "r²SCAN+rVV10": -10.9, "PBEsol": -10.9, "RPBE": -9.9}}, "activation energy at 400 °C, eV": {"r²SCAN": 1.11, "r²SCAN+rVV10": 1.15, "PBEsol": 1.14, "RPBE": 0.93}, "log₁₀ D₀ at 400 °C, with D₀ in m²/s": {"r²SCAN": -5.5, "r²SCAN+rVV10": -5.5, "PBEsol": -5.5, "RPBE": -5.5}}, "log₁₀ of the permeability, in atoms m⁻¹ s⁻¹": {"under N₂": {"100 °C": {"r²SCAN": -22.5, "r²SCAN+rVV10": -22.2, "PBEsol": -21.8, "RPBE": -25.5}, "400 °C": {"r²SCAN": -4.0, "r²SCAN+rVV10": -3.8, "PBEsol": -3.7, "RPBE": -5.7}, "800 °C": {"r²SCAN": 4.6, "r²SCAN+rVV10": 4.7, "PBEsol": 4.8, "RPBE": 3.5}}, "under NH₃ and H₂": {"100 °C": {"r²SCAN": -25.8, "r²SCAN+rVV10": -25.5, "PBEsol": -28.4, "RPBE": -26.6}, "400 °C": {"r²SCAN": -3.3, "r²SCAN+rVV10": -3.1, "PBEsol": -4.7, "RPBE": -3.8}, "800 °C": {"r²SCAN": 7.4, "r²SCAN+rVV10": 7.5, "PBEsol": 6.4, "RPBE": 7.0}}}}, "the lowest form, in r²SCAN": {"form": "The guest lies 1.79 Å from the nearest site, which is one of Cu.", "guest's nearest atoms' distances, Å": {"Cu": [1.92, 1.92, 1.92, 1.92, 1.92, 1.92]}, "guest's Bader charge, e": -1.18, "guest's Bader volume, Å³": 8.3, "quanta of the guest's vibrations, meV": [64, 64, 64], "relaxation volume, Å³": 9.6, "strain energy of the fixed cell, eV": 0.04, "atoms around the guest (x y z from it, Å)": "Cu 0.00 -1.92 0.00; Cu -1.92 0.00 0.00; Cu 0.00 0.00 -1.92; Cu 0.00 0.00 1.92; Cu 1.92 0.00 0.00; Cu 0.00 1.92 0.00; Cu -1.82 -1.82 -1.82; Cu -1.82 -1.82 1.82; Cu 1.82 -1.82 -1.82; Cu 1.82 -1.82 1.82; Cu -1.82 1.82 -1.82; Cu -1.82 1.82 1.82; Cu 1.82 1.82 -1.82; Cu 1.82 1.82 1.82"}, "the highest saddle for travel in all three dimensions, in r²SCAN": {"on a hop in which": "the guest moves 1.53 Å", "form": "The guest lies 1.52 Å from the nearest site, which is one of Cu.", "guest's nearest atoms' distances, Å": {"Cu": [1.81, 1.81, 1.81, 1.84]}, "guest's Bader charge, e": -1.01, "guest's Bader volume, Å³": 8.9, "quanta of the guest's vibrations across the path, meV": [72, 72], "relaxation volume, Å³": 13.3, "strain energy of the fixed cell, eV": 0.07, "atoms around the guest (x y z from it, Å)": "Cu -1.15 -0.99 0.99; Cu 0.99 -0.99 -1.15; Cu 0.99 1.15 0.99; Cu -1.06 1.06 -1.06; Cu 0.84 -2.66 0.84; Cu 0.84 -0.84 2.66; Cu 2.66 -0.84 0.84; Cu -0.96 -2.67 -0.96; Cu -0.96 0.96 2.67; Cu 2.67 0.96 -0.96; Cu -2.78 -0.85 -0.96; Cu -0.96 -0.85 -2.78; Cu -2.78 0.96 0.85; Cu 0.85 0.96 -2.78; Cu -0.96 2.78 0.85; Cu 0.85 2.78 -0.96"}, "path": {"about": "These hops can be repeated without end, with any steps between forms that differ by under 0.35 Å, which are taken to have no barrier and aren't listed. Energies here are r²SCAN's with the quicker settings, which can be 0.1 eV or more off, over form A, which is the lowest. A form with no energy wasn't fully relaxed in DFT, and its shape may be a learned potential's.", "forms": {"A": {"energy, eV": 0.0, "form": "The guest lies 1.79 Å from the nearest site, which is one of Cu.", "guest's nearest atoms' distances, Å": {"Cu": [1.92, 1.92, 1.92, 1.92, 1.92, 1.92]}}, "B": {"energy, eV": null, "form": "The guest lies 1.54 Å from the nearest site, which is one of Cu.", "guest's nearest atoms' distances, Å": {"Cu": [1.81, 1.82, 1.82, 1.82]}}}, "hops": [{"from": "A", "to": "B", "in which": "the guest moves 1.53 Å", "top, eV": 1.05}, {"from": "B", "to": "A", "in which": "the guest moves 1.53 Å", "top, eV": 1.05}]}, "run_times": ["a perfect crystal, relaxed in r²SCAN in VASP, 3 runs (1 atoms): 43 to 139 s each on 32 vCPUs (AMD EPYC).", "a perfect crystal, relaxed in PBEsol in VASP, 2 runs (1 atoms): 47 to 59 s each on 32 vCPUs (AMD EPYC).", "a perfect crystal, relaxed in RPBE in VASP, 2 runs (1 atoms): 54 to 70 s each on 32 vCPUs (AMD EPYC, Intel Xeon).", "a perfect crystal, relaxed in r²SCAN+rVV10 in VASP, 2 runs (1 atoms): 77 to 83 s each on 32 vCPUs (Intel Xeon).", "a reference gas, relaxed in r²SCAN in VASP, with its vibrations, 3 runs (2 to 4 atoms): 197 to 542 s each on 16 vCPUs (AMD EPYC).", "a reference gas, relaxed in PBEsol in VASP, with its vibrations, 3 runs (2 to 4 atoms): 131 to 211 s each on 16 vCPUs (AMD EPYC).", "a reference gas, relaxed in RPBE in VASP, with its vibrations, 3 runs (2 to 4 atoms): 90 to 210 s each on 16 vCPUs (AMD EPYC).", "a reference gas, relaxed in r²SCAN+rVV10 in VASP, with its vibrations, 3 runs (2 to 4 atoms): 550 to 1,448 s each on 16 vCPUs (AMD EPYC).", "single points in r²SCAN and r²SCAN+rVV10 in VASP, with Bader charges by critic2, and r²SCAN's levels on the fine mesh, 4 runs (108 to 109 atoms): 1,511 to 4,817 s each on 32 vCPUs (AMD EPYC, Intel Xeon).", "a PBEsol single point in VASP, on the coarse mesh, 4 runs (108 to 109 atoms): 629 to 1,323 s each on 16 vCPUs (AMD EPYC).", "a RPBE single point in VASP, on the coarse mesh, 4 runs (108 to 109 atoms): 544 to 1,223 s each on 16 vCPUs (AMD EPYC, Intel Xeon).", "a search for forms and paths with the learned potential PET-MAD-S 1.6, which only proposes structures (109 atoms): 888 s on 8 vCPUs (AMD EPYC).", "a search for forms and paths with the learned potential PET-OMat-S 1.0, which only proposes structures (109 atoms): 288 s on 8 vCPUs (AMD EPYC).", "the choice of the next runs, with any further paths from the learned potential PET-MAD-S 1.6, 3 runs: 2 to 3 s each on 4 vCPUs (AMD EPYC).", "a r²SCAN single point in VASP, to screen a proposed structure, 4 runs (109 atoms): 541 to 788 s each on 16 vCPUs (AMD EPYC, Intel Xeon).", "a r²SCAN relaxation in VASP, with the guest's force constants (109 atoms): 2,436 s on 32 vCPUs (AMD EPYC).", "a r²SCAN search for a saddle in VASP, with the guest's force constants and a descent to its ends, 2 runs (109 atoms): 4,756 to 4,769 s each on 32 vCPUs (AMD EPYC).", "PBEsol single points in VASP, with and without spin, 2 runs (109 atoms): 1,479 to 1,892 s each on 16 vCPUs (AMD EPYC, Intel Xeon)."]}